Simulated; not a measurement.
{"material": "C2/c PrNbO₄(22-1) on R-3m RbLuS₂(0001)", "family": "junctions of semiconductors and insulators", "design": {"substrate": "RbLuS2", "film": "PrNbO4", "fit": 1}, "method": "One abrupt interface between two stoichiometric slabs in vacuum, at 0 K, with the film strained to the substrate. Indices are on the axes of each space group's standard setting. Each crystal was relaxed beforehand in r²SCAN+rVV10 in VASP. The learned potential PET-MAD ranked its faces and endings, and with D3 chose the arrangement, and but for magnetic metals and some other magnets set the film's thinning and inner displacements and each slab's far face, which DFT holds as they are. r²SCAN+rVV10 in our DFT code (PAW, 480 eV, dipole correction) relaxed up to 6 Å on each side of the interface, and the same atoms of each slab alone, for up to three pairs of endings. The values are those of the pair with the highest work of separation less the cost of its two cuts, which is the potential's less what the bare slabs gain in DFT. Band edges are those of the unstrained bulk crystals in HSE06, plus any spin–orbit shift from r²SCAN in VASP, lined up by the atoms' potentials in each slab's middle, and followed to the interface along any field there.", "check_against_measurements": {"summary": "The valence offsets were compared with published measurements on 103 pairs, whatever face was measured, and the conduction offsets on 40, many of them derived from measured gaps. They were 0.91 and 0.93 eV off (root mean square). Half of the valence offsets were within 0.38 eV, but 19 missed by over 1 eV, and the worst by 3.9 eV. Sorted afterwards, those with a face that is said to be made neutral by a partly filled plane, or with a warning of a field, did no better than predicting no change, and those with a gap of over 6 eV were about 1.2 eV off. The work and the dipole are unchecked. About a fifth of the library was added after this comparison: most of its magnets, ordered alloys and semimetals, every crystal of over 24 atoms, and those with Pr, Nd or a noble gas.", "properties": {"valence offset": {"bar": "missed, with a mean error in a change of 0.92 eV, against a bar of 0.35 and 1.76 for predicting no change", "least_change_taken_as_resolved": "0.95 eV"}, "conduction offset": {"bar": "missed, with a mean error in a change of 0.70 eV, against a bar of 0.35 and 1.42 for predicting no change", "least_change_taken_as_resolved": "0.95 eV"}}}, "known_limit": "Where our DFT code holds a lanthanide's 4f shell in the core, it uses pslibrary's PAW files with an added f projector. That projector was set by agreement with VASP, so a repeat in VASP isn't wholly independent.", "warnings": ["The 4f electrons of Pr and Lu are held in the core, as for a trivalent atom, by pslibrary's PAW files with an added f projector that was set by agreement with VASP.", "In real PrNbO₄, 4f levels can lie inside this gap, which may then be narrower by over 1 eV, with a higher valence edge, and neither code has them.", "Nothing tests how far the two crystals would react in time, or whether this interface could be grown. Other faces, endings or oxygen contents can give very different values."], "caution": "Some of these results are doubtful; see the notes after them.", "substrate": {"formula": "RbLuS2", "space_group": "R-3m", "lattice_lengths_A": [3.949, 3.949, 22.801], "face": "(0001)", "cells_in_the_ending": 2, "outer_planes_before_relaxing": "Rb, S₂ at 2.4 Å", "on_the_relaxed_bare_face": "each element's outermost atom lies at a depth of 0.0 Å for Rb, 2.0 Å for S and 3.5 Å for Lu", "hse06_gap_eV": 3.23, "r2scan_rvv10_gap_without_spin_orbit_coupling_eV": 2.69, "spin_orbit_coupling_included": true, "bare_ionisation_energy_eV": 1.85, "bare_electron_affinity_eV": -1.38}, "film": {"formula": "PrNbO4", "space_group": "C2/c", "lattice_lengths_A": [7.299, 11.378, 5.19], "face": "(22-1)", "cells_in_the_ending": 1, "outer_planes_before_relaxing": "O, O₃ at 1.1 Å, Pr₂Nb₂ at 1.7 Å, O₃ at 2.3 Å", "on_the_relaxed_bare_face": "each element's outermost atom lies at a depth of 0.0 Å for O, 1.6 Å for Nb and 1.7 Å for Pr", "note": "The lattice lengths are the unstrained crystal's, and the bare levels the strained film's.", "hse06_gap_eV": 5.24, "r2scan_rvv10_gap_without_spin_orbit_coupling_eV": 4.17, "spin_orbit_coupling_included": true, "bare_ionisation_energy_eV": 7.75, "bare_electron_affinity_eV": 2.51}, "fit": "1 cell of PrNbO₄(22-1) on 4 of RbLuS₂(0001), with [1-10] along [1-100], in 54.0 Å² and 120 atoms; the film is strained by +2.8% and −0.3% in the plane and −0.8% along its normal", "values": {"valence_offset_eV": -4.46, "conduction_offset_eV": -2.45, "work_of_separation_J_per_m2": 0.24, "shortest_distance_across_A": 2.91, "interface_dipole_eV": 1.44, "alignment": "staggered (type II), with the lower conduction edge in PrNbO₄ and the higher valence edge in RbLuS₂"}, "standard_errors": {}, "definitions": {"valence_offset_eV": "The film's valence edge less the substrate's.", "conduction_offset_eV": "The film's conduction edge less the substrate's.", "work_of_separation_J_per_m2": "The energy to part the interface into two relaxed slabs, with the film still strained.", "shortest_distance_across_A": "The shortest distance between an atom of the substrate and one of the film.", "interface_dipole_eV": "How far joining raises the film's levels against the substrate's, from where a common vacuum level puts them."}, "search": ["the learned potential PET-MAD, with D3's dispersion, relaxed 32 placings, and has a work of separation of 0.39 J/m² for this one", "RbLuS₂(0001) is made neutral by a partly filled outer plane, and ends, before relaxing and in 2 cells of its face, in Rb, S₂ at 2.4 Å", "PrNbO₄ ends, before relaxing and in one cell of its face, in O, O₃ at 1.1 Å, Pr₂Nb₂ at 1.7 Å, O₃ at 2.3 Å", "the potential has no spin, and was given La in place of Pr"], "other_endings": [], "bonding": "shortest distance across 2.91 Å (O–Rb, the film's atom first); contacts within 1.17 times their covalent radii and 0.7 Å of both atoms' shortest: O–Rb 5.6 per nm² at 2.91–3.34 Å", "structure": {"cell_A": [[-5.923, -3.42, 0.0], [3.949, -6.839, 0.0], [0.0, 0.0, 57.6]], "symbols": "Rb S S Lu Lu S S Rb Rb S S Lu Lu S S Rb Rb S S Lu Lu S S Rb Rb S S Lu Lu S S Rb Rb S S Lu Lu S S Rb Rb S S Lu Lu S S Rb O O O O Nb Pr Pr Nb O O O O O O O O Nb Pr Pr Nb O O O O O O O O Nb Pr Pr Nb O O O O O O O O Nb Pr Pr Nb O O O O O O O O Nb Pr Pr Nb O O O O O O O O Nb Pr Pr Nb O O O O", "substrate_atoms": 48, "positions_from_the_learned_potential_A": [[-2.0, -3.43, 7.17], [-3.96, -4.56, 9.25], [1.97, -7.98, 9.24], [0.01, -2.28, 10.68], [-0.02, -9.13, 10.7], [-1.97, -3.42, 12.15], [3.94, -6.84, 12.15], [-1.97, -1.14, 14.47], [-3.95, -4.56, 14.47], [-3.95, -2.28, 16.82], [0.0, -2.28, 16.82], [-5.92, -3.42, 18.27], [-1.97, -3.42, 18.27], [-1.97, -1.14, 19.71], [-3.95, -4.56, 19.71], [-0.0, -2.28, 22.07], [-3.95, -2.28, 22.07], [-1.98, -3.43, 24.33], [-1.97, -10.25, 24.32], [-3.96, -4.58, 25.83], [1.99, -7.97, 25.8], [-0.01, -2.27, 27.23], [-3.95, -2.29, 27.2], [-1.99, -3.27, 29.45], [-0.02, -6.85, 7.17], [-1.98, -7.98, 9.25], [-0.0, -4.56, 9.24], [1.98, -5.69, 10.68], [-2.0, -5.71, 10.7], [0.0, -6.84, 12.15], [1.96, -3.42, 12.15], [-0.0, -4.56, 14.47], [-1.97, -7.98, 14.47], [-1.97, -5.7, 16.82], [1.97, -5.7, 16.82], [-3.95, -6.84, 18.27], [-0.0, -6.84, 18.27], [-0.0, -4.56, 19.71], [-1.97, -7.98, 19.71], [1.97, -5.7, 22.07], [-1.97, -5.7, 22.07], [-0.02, -6.84, 24.33], [-3.95, -6.84, 24.33], [-2.0, -7.98, 25.83], [0.01, -4.55, 25.83], [1.98, -5.7, 27.23], [-1.98, -5.68, 27.26], [0.01, -6.95, 29.33], [-0.83, -7.91, 50.43], [-3.63, -6.59, 49.5], [1.31, -6.14, 49.36], [-0.57, -3.4, 49.19], [1.06, -4.33, 48.84], [-2.69, -4.44, 48.73], [-0.9, -0.84, 48.69], [-0.62, -7.71, 48.73], [-2.96, -1.93, 48.33], [-1.13, -5.94, 48.03], [-1.91, -8.96, 48.06], [-4.72, -4.93, 47.45], [1.32, -4.49, 47.0], [2.53, -7.58, 46.44], [-2.4, -3.75, 46.42], [-0.31, -7.7, 46.04], [-2.73, -1.94, 45.83], [-2.61, -8.63, 45.75], [-0.57, -5.24, 45.65], [-4.44, -5.11, 45.61], [-2.9, -6.19, 45.24], [-4.73, -3.33, 45.02], [0.13, -2.81, 45.03], [1.4, -5.82, 44.32], [-2.46, -2.04, 43.99], [-1.27, -5.05, 43.33], [-2.23, -8.01, 43.33], [-4.12, -5.07, 43.06], [-2.6, -6.2, 42.77], [-0.48, -2.67, 42.67], [-4.35, -2.63, 42.61], [1.72, -5.95, 42.5], [3.25, -7.07, 42.22], [1.36, -4.13, 41.96], [0.39, -7.09, 41.95], [-2.37, -3.27, 41.28], [-2.28, -6.32, 40.95], [-1.09, -9.34, 40.29], [-0.08, -2.04, 40.28], [1.98, -5.94, 40.02], [3.5, -7.07, 39.73], [-0.3, -6.96, 39.63], [1.75, -3.5, 39.56], [-2.05, -3.39, 39.46], [-0.52, -4.52, 39.18], [-2.41, -1.58, 38.91], [-3.38, -4.54, 38.91], [-2.19, -7.55, 38.24], [-0.13, -0.35, 37.91], [1.13, -3.36, 37.19], [0.04, -6.3, 37.18], [-1.77, -3.4, 36.96], [-0.23, -4.47, 36.66], [-4.1, -4.34, 36.6], [1.91, -7.79, 36.51], [-1.88, -7.64, 36.43], [-0.38, -8.74, 36.15], [-2.27, -5.85, 35.8], [2.73, -5.42, 35.79], [-0.06, -1.66, 35.18], [0.07, -4.67, 34.81], [1.21, -7.48, 34.13], [-3.57, -3.64, 34.17], [-1.65, -7.63, 33.81], [-0.07, -8.71, 33.47], [2.18, -5.27, 33.58], [-1.94, -5.12, 33.57], [0.22, -1.81, 33.35], [-4.07, -6.18, 33.03], [3.88, -6.86, 32.81], [-0.99, -3.01, 32.66], [0.23, -8.6, 31.75]], "relaxed_positions_A": [[-2.0, -3.43, 7.17], [-3.96, -4.56, 9.25], [1.97, -7.98, 9.24], [0.01, -2.28, 10.68], [-0.02, -9.13, 10.7], [-1.97, -3.42, 12.15], [3.94, -6.84, 12.15], [-1.97, -1.14, 14.47], [-3.95, -4.56, 14.47], [-3.95, -2.28, 16.82], [0.0, -2.28, 16.82], [-5.92, -3.42, 18.27], [-1.97, -3.42, 18.27], [-1.97, -1.14, 19.71], [-3.95, -4.56, 19.71], [0.0, -2.28, 22.07], [-3.95, -2.28, 22.07], [-1.99, -3.42, 24.43], [-1.98, -10.24, 24.43], [-3.98, -4.56, 25.89], [1.98, -7.96, 25.86], [-0.02, -2.26, 27.3], [-3.97, -2.27, 27.27], [-2.02, -3.26, 29.47], [-0.02, -6.85, 7.17], [-1.98, -7.98, 9.25], [-0.0, -4.56, 9.24], [1.98, -5.69, 10.68], [-2.0, -5.71, 10.7], [0.0, -6.84, 12.15], [1.96, -3.42, 12.15], [0.0, -4.56, 14.47], [-1.97, -7.98, 14.47], [-1.97, -5.7, 16.82], [1.97, -5.7, 16.82], [-3.95, -6.84, 18.27], [0.0, -6.84, 18.27], [0.0, -4.56, 19.71], [-1.97, -7.98, 19.71], [1.97, -5.7, 22.07], [-1.97, -5.7, 22.07], [-0.03, -6.82, 24.43], [-3.96, -6.83, 24.43], [-2.02, -7.97, 25.89], [-0.01, -4.54, 25.89], [1.96, -5.69, 27.32], [-2.0, -5.67, 27.34], [-0.06, -6.93, 29.39], [-0.82, -7.9, 50.33], [-3.63, -6.58, 49.4], [1.32, -6.13, 49.26], [-0.56, -3.39, 49.09], [1.07, -4.33, 48.74], [-2.68, -4.43, 48.63], [-0.9, -0.84, 48.59], [-0.61, -7.7, 48.63], [-2.96, -1.93, 48.23], [-1.12, -5.93, 47.93], [-1.9, -8.95, 47.96], [-4.71, -4.92, 47.34], [1.33, -4.49, 46.9], [2.54, -7.57, 46.34], [-2.39, -3.74, 46.32], [-0.3, -7.69, 45.94], [-2.72, -1.93, 45.73], [-2.6, -8.62, 45.65], [-0.56, -5.23, 45.55], [-4.43, -5.11, 45.51], [-2.89, -6.18, 45.14], [-4.72, -3.32, 44.92], [0.14, -2.81, 44.93], [1.41, -5.81, 44.22], [-2.45, -2.03, 43.89], [-1.26, -5.05, 43.23], [-2.22, -8.01, 43.22], [-4.11, -5.07, 42.96], [-2.59, -6.2, 42.67], [-0.47, -2.67, 42.57], [-4.34, -2.63, 42.51], [1.73, -5.94, 42.4], [3.26, -7.07, 42.12], [1.37, -4.13, 41.85], [0.4, -7.08, 41.85], [-2.36, -3.26, 41.18], [-2.27, -6.32, 40.85], [-1.08, -9.34, 40.19], [-0.07, -2.03, 40.18], [1.99, -5.93, 39.92], [3.51, -7.06, 39.63], [-0.29, -6.95, 39.53], [1.76, -3.49, 39.46], [-2.04, -3.39, 39.36], [-0.51, -4.51, 39.08], [-2.4, -1.57, 38.81], [-3.37, -4.53, 38.8], [-2.18, -7.55, 38.14], [-0.12, -0.35, 37.81], [1.17, -3.34, 37.12], [0.12, -6.27, 37.13], [-1.74, -3.39, 36.89], [-0.19, -4.47, 36.56], [-4.06, -4.35, 36.49], [1.93, -7.79, 36.41], [-1.87, -7.66, 36.33], [-0.34, -8.75, 36.13], [-2.22, -5.84, 35.76], [2.73, -5.44, 35.73], [-0.04, -1.69, 35.16], [0.11, -4.67, 34.72], [1.25, -7.49, 34.06], [-3.52, -3.66, 34.17], [-1.61, -7.64, 33.8], [-0.04, -8.75, 33.42], [2.22, -5.3, 33.48], [-1.93, -5.15, 33.49], [0.22, -1.85, 33.33], [-4.07, -6.22, 33.0], [3.93, -6.89, 32.81], [-1.02, -3.02, 32.65], [0.23, -8.66, 31.71]], "largest_force_eV_per_A": 0.056}, "notes_on_the_results": {"warnings": ["Alone, the slab of RbLuS₂ has states deep in its gap, as a face that isn't fully reconstructed does. Its bare levels, the dipole and the work may therefore be far from a real surface's, and so may the line-up where the crystals hardly bond."]}, "run_times": ["structure search with the learned potential PET-MAD and D3 (120 atoms): 269 s on 16 vCPUs (AMD EPYC).", "r²SCAN+rVV10 potentials and edges of a bulk crystal in our DFT code (4 atoms): 9 s on 16 vCPUs (AMD EPYC).", "HSE06 band edges of a bulk crystal in our DFT code, 2 runs (4 to 12 atoms): 22 to 40 s each on 16 vCPUs (AMD EPYC).", "r²SCAN+rVV10 potentials and edges of a bulk crystal in our DFT code (12 atoms): 7 s on 16 vCPUs (AMD EPYC).", "r²SCAN+rVV10 relaxation of a slab in our DFT code, 2 runs (48 to 120 atoms): 73 to 1,362 s each on 16 vCPUs (AMD EPYC, Intel Xeon).", "r²SCAN+rVV10 single point of a slab in our DFT code, 2 runs (48 to 120 atoms): 101 to 2,154 s each on 16 vCPUs (Intel Xeon).", "r²SCAN+rVV10 relaxation of a slab in our DFT code (72 atoms): 88 s on 16 vCPUs (Intel Xeon).", "r²SCAN+rVV10 single point of a slab in our DFT code (72 atoms): 64 s on 16 vCPUs (Intel Xeon)."]}